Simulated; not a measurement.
{"series": "The size of an interstitial Al in crystals with a gap, at the charge +3", "what_changes": "the host", "about": "These values are gathered from the members' own records, and the series may have further members that aren't given here. A pair of members is compared in the methods that have both. The methods disagree on it if two put it in opposite orders, each by more than any stated margin, and it's otherwise too close to tell if one is within that margin. Signs are counted likewise. A percentage is null where the mean size is within the margin. Agreement between methods doesn't show that they're right.", "quantities": [{"quantity": "the relaxation volume with the Fermi level tied to the conduction band's edge, in Å³", "methods_and_checks": ["Plane-wave PAW DFT, from supercells' stresses, with each method on its own lattice. Against measurements, and as a share of their mean size, HSE06 missed the volumes of 12 dopants in Si, Ge, GaAs and diamond by 20% on average, the pressure shifts of 16 levels in Si, Ge, GaAs and InP by 19%, and the traceless dipoles of 6 defects in Si and diamond by 26%, with every clear sign right. Most of those levels' shifts are largely the band's own. No other host was checked, and so no oxide or nitride."], "members": [{"member": "wurtzite AlN", "HSE06": 30.3, "DD-r²SCAN": 30.2, "r²SCAN": 30.4}, {"member": "α-Al2O3", "HSE06": 37.7, "DD-r²SCAN": 36.6, "r²SCAN": 37.3}], "agreement": {"margin": 0.7, "all methods": {"on_each_member's_sign": {"agree": 2, "disagree": 0}, "on_each_pair's_order": {"agree": 1, "disagree": 0}}, "DD-r²SCAN against HSE06": {"on_each_member's_sign": {"agree": 2, "disagree": 0}, "on_each_pair's_order": {"agree": 1, "disagree": 0}, "mean_difference": -0.6, "mean_absolute_difference_as_percent_of_the_mean_size": 1.8, "mean_absolute_difference_in_changes_between_members_as_percent_of_their_mean_size": 13.5}, "r²SCAN against HSE06": {"on_each_member's_sign": {"agree": 2, "disagree": 0}, "on_each_pair's_order": {"agree": 1, "disagree": 0}, "mean_difference": -0.15, "mean_absolute_difference_as_percent_of_the_mean_size": 0.7, "mean_absolute_difference_in_changes_between_members_as_percent_of_their_mean_size": 6.8}}}]}